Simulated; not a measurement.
{"material": "amorphous Al₆₃Si₃₇ oxynitride with 37% N", "family": "silicate, aluminate and oxynitride glasses", "design": {"Al": 63, "Mg": 0, "Sr": 0, "La": 0, "Y": 0, "Sc": 0, "Ta": 0, "Ti": 0, "nitrogen": 37}, "nominal_atomic_percent": {"Al": 26.01, "Si": 15.28, "O": 36.99, "N": 21.72}, "method": "One small cell of this glass, which a learned potential quenched from the melt. r²SCAN in the DFT code relaxed the atoms without spin, in a cell whose volume the potential had set, and HSE06 was run on the result. A gap lies between a cell's highest filled and lowest empty levels at Γ, so tail and defect states count. The formation energy is from the elements' crystals and O₂ and N₂ molecules, with no correction. The quench is many orders of magnitude faster than any real melt's, and the glass has no hydrogen or pores, so a deposited film may be denser or lighter. This composition may crystallise, unmix or lose nitrogen when it is really melted.", "check_against_measurements": "None of these values has been checked against measurements.", "atoms_in_the_cell": {"Al": 21, "N": 17, "O": 30, "Si": 12}, "shows_crystalline_order": false, "formation_energy_ev_per_atom": -2.268, "r2scan_gap_ev": 3.466, "hse06_gap_ev": 4.358, "relaxation": {"converged": true, "steps": 6, "energy_change_ev": -0.101, "largest_force_left_ev_per_angstrom": 0.045}, "structure_from_the_learned_potential": {"cubic_cell_side_angstrom": 9.755, "positions_angstrom": {"Al": [[2.364, 6.713, 0.926], [9.456, 7.751, 2.667], [3.98, 3.011, 3.868], [5.526, 4.648, 8.116], [8.025, 0.067, 4.985], [3.655, 5.627, 3.56], [2.823, 5.061, 6.374], [5.859, 5.342, 5.421], [9.096, 6.259, 0.049], [6.543, 8.868, 2.628], [1.379, 3.656, 3.572], [4.372, 9.138, 0.392], [9.104, 0.85, 1.539], [7.413, 0.087, 9.531], [1.045, 8.935, 0.137], [7.63, 2.526, 7.445], [0.133, 0.375, 7.613], [7.256, 5.796, 2.447], [5.306, 8.158, 5.636], [0.841, 2.615, 5.92], [3.68, 8.193, 3.391]], "N": [[0.555, 7.32, 0.992], [9.467, 2.332, 7.444], [8.102, 7.247, 8.655], [1.45, 0.484, 1.629], [9.33, 9.581, 3.374], [2.463, 9.343, 4.182], [4.147, 1.49, 5.027], [5.274, 3.698, 9.675], [8.746, 9.151, 6.499], [1.413, 2.786, 0.109], [6.552, 7.366, 6.684], [3.032, 8.068, 9.533], [4.743, 6.83, 4.459], [9.224, 0.199, 9.47], [2.755, 4.38, 4.598], [3.956, 1.204, 0.198], [3.806, 8.908, 6.652]], "O": [[0.976, 4.515, 2.16], [2.828, 2.476, 2.524], [7.678, 7.521, 2.412], [4.823, 8.82, 2.13], [0.984, 1.966, 4.164], [1.76, 3.792, 7.131], [5.953, 8.777, 9.219], [1.307, 8.841, 8.037], [0.01, 6.504, 3.821], [9.019, 6.255, 6.29], [1.708, 1.062, 6.423], [3.257, 5.28, 0.588], [2.826, 6.878, 2.625], [4.845, 2.367, 7.447], [7.273, 0.303, 1.547], [0.029, 4.071, 4.912], [8.45, 5.128, 1.318], [5.421, 6.222, 8.848], [6.724, 1.598, 8.823], [4.555, 5.026, 6.688], [5.794, 5.917, 1.569], [7.428, 5.377, 4.275], [2.378, 6.569, 7.149], [4.512, 4.284, 2.662], [6.966, 4.135, 7.223], [5.53, 3.549, 4.901], [0.007, 4.611, 9.188], [8.921, 2.588, 1.663], [6.972, 1.598, 5.973], [6.473, 9.135, 4.403]], "Si": [[3.014, 0.346, 5.65], [9.029, 5.535, 4.847], [2.749, 8.02, 7.773], [5.397, 2.207, 5.878], [1.224, 0.449, 3.39], [6.406, 7.353, 8.422], [0.81, 3.332, 8.412], [2.488, 1.807, 1.037], [8.289, 7.573, 6.935], [4.717, 4.802, 1.073], [5.1, 2.154, 9.097], [0.013, 3.83, 1.072]]}}, "structure_relaxed_by_dft": {"cubic_cell_side_angstrom": 9.755, "positions_angstrom": {"Al": [[2.359, 6.694, 0.921], [9.447, 7.756, 2.653], [3.987, 3.008, 3.863], [5.509, 4.654, 8.133], [8.018, 0.057, 4.98], [3.647, 5.616, 3.588], [2.829, 5.082, 6.393], [5.929, 5.332, 5.514], [9.086, 6.262, 0.061], [6.52, 8.872, 2.624], [1.393, 3.644, 3.555], [4.369, 9.126, 0.385], [9.096, 0.855, 1.532], [7.409, 0.097, 9.528], [1.05, 8.938, 0.126], [7.637, 2.552, 7.419], [0.107, 0.376, 7.626], [7.245, 5.806, 2.466], [5.289, 8.134, 5.657], [0.865, 2.635, 5.923], [3.664, 8.166, 3.396]], "N": [[0.553, 7.326, 0.975], [9.473, 2.331, 7.443], [8.105, 7.226, 8.642], [1.451, 0.475, 1.627], [9.312, 9.598, 3.351], [2.455, 9.34, 4.187], [4.186, 1.481, 4.996], [5.273, 3.689, 9.674], [8.735, 9.141, 6.495], [1.438, 2.763, 0.114], [6.548, 7.291, 6.669], [3.01, 8.077, 9.546], [4.698, 6.847, 4.474], [9.221, 0.204, 9.481], [2.754, 4.355, 4.617], [3.975, 1.19, 0.194], [3.812, 8.913, 6.655]], "O": [[0.977, 4.501, 2.147], [2.824, 2.478, 2.522], [7.668, 7.528, 2.414], [4.802, 8.807, 2.129], [0.955, 1.963, 4.154], [1.756, 3.811, 7.151], [5.96, 8.766, 9.205], [1.312, 8.874, 8.028], [0.016, 6.526, 3.817], [9.053, 6.255, 6.292], [1.754, 1.1, 6.412], [3.268, 5.284, 0.547], [2.817, 6.853, 2.621], [4.859, 2.382, 7.423], [7.256, 0.302, 1.54], [0.043, 4.084, 4.911], [8.438, 5.13, 1.33], [5.416, 6.222, 8.875], [6.729, 1.599, 8.795], [4.558, 5.056, 6.708], [5.793, 5.909, 1.579], [7.443, 5.406, 4.299], [2.367, 6.581, 7.177], [4.483, 4.288, 2.658], [6.949, 4.166, 7.191], [5.531, 3.571, 4.909], [9.741, 4.59, 9.21], [8.893, 2.585, 1.633], [6.999, 1.614, 5.95], [6.472, 9.122, 4.413]], "Si": [[3.04, 0.351, 5.638], [9.056, 5.548, 4.843], [2.744, 8.038, 7.778], [5.416, 2.216, 5.863], [1.221, 0.438, 3.384], [6.416, 7.329, 8.423], [0.829, 3.323, 8.435], [2.5, 1.788, 1.043], [8.293, 7.556, 6.931], [4.713, 4.8, 1.07], [5.1, 2.149, 9.075], [9.731, 3.838, 1.087]]}}, "run_times": ["a learned potential's quench at 7 K/ps in LAMMPS, 4 melts to a run, 4 runs (402 atoms): 4,889 to 5,188 s each on 4 vCPUs (AMD EPYC).", "a learned potential's quench of 6 small cells in LAMMPS (80 atoms): 281 s on 4 vCPUs (AMD EPYC).", "r²SCAN relaxation, 6 runs (80 to 82 atoms): 16 to 31 s each on 16 vCPUs (AMD EPYC, Intel Xeon).", "r²SCAN single point, 6 runs (80 to 82 atoms): 5 to 14 s each on 16 vCPUs (AMD EPYC, Intel Xeon).", "HSE06 single point, 6 runs (80 to 82 atoms): 11 to 37 s each on 16 vCPUs (AMD EPYC, Intel Xeon)."]}